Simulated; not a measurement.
{"material": "R-3c Al₂O₃(01-12) on F-43m BAs(110)", "family": "junctions of semiconductors and insulators", "design": {"substrate": "BAs", "film": "Al2O3", "fit": 1}, "method": "One abrupt interface between two stoichiometric slabs in vacuum, at 0 K, with the film strained to the substrate. Indices are on the axes of each space group's standard setting. Each crystal was relaxed beforehand in r²SCAN+rVV10 in VASP. The learned potential PET-MAD ranked its faces and endings, and with D3 chose the arrangement, and but for magnetic metals and some other magnets set the film's thinning and inner displacements and each slab's far face, which DFT holds as they are. r²SCAN+rVV10 in our DFT code (PAW, 480 eV, dipole correction) relaxed up to 6 Å on each side of the interface, and the same atoms of each slab alone, for up to three pairs of endings. The values are those of the pair with the highest work of separation less the cost of its two cuts, which is the potential's less what the bare slabs gain in DFT. Band edges are those of the unstrained bulk crystals in HSE06, plus any spin–orbit shift from r²SCAN in VASP, lined up by the atoms' potentials in each slab's middle, and followed to the interface along any field there.", "check_against_measurements": {"summary": "The valence offsets were compared with published measurements on 103 pairs, whatever face was measured, and the conduction offsets on 40, many of them derived from measured gaps. They were 0.91 and 0.93 eV off (root mean square). Half of the valence offsets were within 0.38 eV, but 19 missed by over 1 eV, and the worst by 3.9 eV. Sorted afterwards, those with a face that is said to be made neutral by a partly filled plane, or with a warning of a field, did no better than predicting no change, and those with a gap of over 6 eV were about 1.2 eV off. The work and the dipole are unchecked. About a fifth of the library was added after this comparison: most of its magnets, ordered alloys and semimetals, every crystal of over 24 atoms, and those with Pr, Nd or a noble gas.", "properties": {"valence offset": {"bar": "missed, with a mean error in a change of 0.92 eV, against a bar of 0.35 and 1.76 for predicting no change", "least_change_taken_as_resolved": "0.95 eV"}, "conduction offset": {"bar": "missed, with a mean error in a change of 0.70 eV, against a bar of 0.35 and 1.42 for predicting no change", "least_change_taken_as_resolved": "0.95 eV"}}}, "known_limit": "Our DFT code often warns that a k-mesh, which is shifted off Γ, lacks the crystal's symmetry. For 107 bulk crystals with that warning, the HSE06 gaps were within 0.1 eV of VASP's. Its effect on the slabs is untested.", "warnings": ["Nothing tests how far the two crystals would react in time, or whether this interface could be grown. Other faces, endings or oxygen contents can give very different values."], "substrate": {"formula": "BAs", "space_group": "F-43m", "lattice_lengths_A": [4.78, 4.78, 4.78], "face": "(110)", "cells_in_the_ending": 1, "outer_planes_before_relaxing": "BAs, BAs at 1.7 Å", "on_the_relaxed_bare_face": "each element's outermost atom lies at a depth of 0.0 Å for As and 0.5 Å for B", "hse06_gap_eV": 1.75, "r2scan_rvv10_gap_without_spin_orbit_coupling_eV": 1.34, "spin_orbit_coupling_included": true, "bare_ionisation_energy_eV": 5.45, "bare_electron_affinity_eV": 3.7}, "film": {"formula": "Al2O3", "space_group": "R-3c", "lattice_lengths_A": [4.749, 4.749, 12.952], "face": "(01-12)", "cells_in_the_ending": 1, "outer_planes_before_relaxing": "O₂, Al₂ at 0.4 Å, O₂ at 1.1 Å, Al₂ at 1.8 Å", "on_the_relaxed_bare_face": "each element's outermost atom lies at a depth of 0.0 Å for O and 0.4 Å for Al", "note": "The lattice lengths are the unstrained crystal's, and the bare levels the strained film's.", "hse06_gap_eV": 8.2, "r2scan_rvv10_gap_without_spin_orbit_coupling_eV": 7.18, "spin_orbit_coupling_included": false, "bare_ionisation_energy_eV": 8.25, "bare_electron_affinity_eV": 0.05}, "fit": "2 cells of Al₂O₃(01-12) on 3 of BAs(110), with [2-1-10] along [001], in 48.5 Å² and 184 atoms; the film is strained by +0.7% and −0.9% in the plane and +0.2% along its normal", "values": {"valence_offset_eV": -4.54, "conduction_offset_eV": 1.9, "work_of_separation_J_per_m2": 1.1, "shortest_distance_across_A": 1.5, "interface_dipole_eV": -1.75, "alignment": "straddling (type I), with the lower conduction edge in BAs and the higher valence edge in BAs"}, "standard_errors": {}, "definitions": {"valence_offset_eV": "The film's valence edge less the substrate's.", "conduction_offset_eV": "The film's conduction edge less the substrate's.", "work_of_separation_J_per_m2": "The energy to part the interface into two relaxed slabs, with the film still strained.", "shortest_distance_across_A": "The shortest distance between an atom of the substrate and one of the film.", "interface_dipole_eV": "How far joining raises the film's levels against the substrate's, from where a common vacuum level puts them."}, "search": ["the learned potential PET-MAD, with D3's dispersion, relaxed 32 placings, and has a work of separation of 1.23 J/m² for this one", "BAs ends, before relaxing and in one cell of its face, in BAs, BAs at 1.7 Å", "Al₂O₃ ends, before relaxing and in one cell of its face, in O₂, Al₂ at 0.4 Å, O₂ at 1.1 Å, Al₂ at 1.8 Å"], "other_endings": [], "bonding": "shortest distance across 1.50 Å (O–B, the film's atom first); contacts within 1.17 times their covalent radii and 0.7 Å of both atoms' shortest: O–B 4.1 per nm² at 1.50–1.52 Å, Al–As 6.2 per nm² at 2.41–2.66 Å", "structure": {"cell_A": [[0.0, 4.78, 0.0], [-10.141, 0.0, 0.0], [0.0, 0.0, 53.76]], "symbols": "B As B As B As B As B As B As B As B As B As B As B As B As B As B As B As B As B As B As B As B As B As B As B As B As B As B As B As B As B As B As B As B As B As B As B As B As B As B As B As B As B As B As O O Al Al O O Al Al O O O O Al Al O O Al Al O O O O Al Al O O Al Al O O O O Al Al O O Al Al O O O O Al Al O O Al Al O O O O Al Al O O Al Al O O O O Al Al O O Al Al O O O O Al Al O O Al Al O O O O Al Al O O Al Al O O O O Al Al O O Al Al O O", "substrate_atoms": 84, "positions_from_the_learned_potential_A": [[-5.07, 2.12, 7.4], [-6.76, 1.12, 6.88], [-6.76, 4.78, 8.7], [-5.07, 3.61, 8.72], [-5.07, 2.38, 10.42], [-6.76, 1.19, 10.4], [-6.76, 0.0, 12.1], [-5.07, 3.59, 12.1], [-5.07, 2.39, 13.79], [-6.76, 1.2, 13.79], [-6.76, 0.0, 15.48], [-5.07, 3.59, 15.48], [-5.07, 2.39, 17.17], [-6.76, 1.2, 17.17], [-6.76, 4.78, 18.86], [-5.07, 3.59, 18.86], [-5.07, 2.39, 20.55], [-6.76, 1.2, 20.55], [-6.76, 0.0, 22.24], [-5.07, 3.59, 22.24], [-5.07, 2.39, 23.93], [-6.76, 1.2, 23.93], [-6.76, 4.78, 25.61], [-5.08, 3.58, 25.6], [-5.05, 2.38, 27.27], [-6.76, 1.18, 27.34], [-6.78, 4.43, 28.71], [-4.98, 3.52, 28.99], [-1.69, 2.12, 7.4], [-3.38, 1.12, 6.88], [-3.38, 4.78, 8.7], [-1.69, 3.61, 8.72], [-1.69, 2.38, 10.42], [-3.38, 1.19, 10.4], [-3.38, 0.0, 12.1], [-1.69, 3.59, 12.1], [-1.69, 2.39, 13.79], [-3.38, 1.2, 13.79], [-3.38, 0.0, 15.48], [-1.69, 3.59, 15.48], [-1.69, 2.39, 17.17], [-3.38, 1.2, 17.17], [-3.38, 4.78, 18.86], [-1.69, 3.59, 18.86], [-1.69, 2.39, 20.55], [-3.38, 1.2, 20.55], [-3.38, 0.0, 22.24], [-1.69, 3.59, 22.24], [-1.69, 2.39, 23.93], [-3.38, 1.2, 23.93], [-3.38, 4.77, 25.62], [-1.69, 3.59, 25.59], [-1.7, 2.38, 27.24], [-3.39, 1.22, 27.27], [-3.31, 0.12, 29.0], [-1.71, 3.6, 28.82], [-8.45, 2.12, 7.4], [-0.0, 1.12, 6.88], [-0.0, 4.78, 8.7], [-8.45, 3.61, 8.72], [-8.45, 2.38, 10.42], [-10.14, 1.19, 10.4], [0.0, 0.0, 12.1], [-8.45, 3.59, 12.1], [-8.45, 2.39, 13.79], [0.0, 1.2, 13.79], [0.0, 0.0, 15.48], [-8.45, 3.59, 15.48], [-8.45, 2.39, 17.17], [0.0, 1.2, 17.17], [0.0, 4.78, 18.86], [-8.45, 3.59, 18.86], [-8.45, 2.39, 20.55], [0.0, 1.2, 20.55], [0.0, 0.0, 22.24], [-8.45, 3.59, 22.24], [-8.45, 2.39, 23.93], [0.0, 1.2, 23.93], [-10.14, 0.0, 25.64], [-8.45, 3.58, 25.61], [-8.46, 2.38, 27.29], [-0.0, 1.22, 27.33], [-0.07, 0.04, 29.04], [-8.57, 3.52, 29.01], [-10.14, 0.4, 46.88], [-7.6, 1.25, 46.88], [-0.88, 1.88, 46.48], [-8.48, 4.55, 46.48], [-7.03, 3.47, 45.97], [-9.57, 2.96, 45.97], [-0.54, 4.39, 45.19], [-8.14, 2.04, 45.19], [-6.33, 1.28, 44.74], [-8.87, 0.37, 44.74], [-8.06, 2.76, 43.47], [-0.46, 3.67, 43.47], [-8.82, 4.41, 43.08], [-6.28, 2.02, 43.08], [-9.93, 1.09, 42.37], [-7.39, 0.56, 42.37], [-8.5, 2.02, 41.66], [-0.89, 4.41, 41.66], [-9.25, 3.68, 41.31], [-6.72, 2.75, 41.31], [-0.81, 0.36, 39.96], [-8.41, 1.29, 39.96], [-6.63, 2.02, 39.6], [-9.17, 4.41, 39.61], [-7.74, 3.48, 38.89], [-0.13, 2.95, 38.89], [-6.31, 4.41, 38.18], [-8.85, 2.02, 38.18], [-7.07, 1.29, 37.83], [-9.61, 0.36, 37.83], [-8.76, 2.75, 36.48], [-6.23, 3.68, 36.48], [-9.52, 4.41, 36.12], [-6.98, 2.02, 36.13], [-0.5, 1.09, 35.38], [-8.1, 0.55, 35.43], [-9.19, 2.01, 34.7], [-6.66, 4.39, 34.72], [-9.98, 3.68, 34.35], [-7.43, 2.74, 34.35], [-6.6, 0.37, 33.11], [-9.19, 1.29, 33.01], [-7.32, 2.0, 32.64], [-9.84, 4.4, 32.7], [-8.45, 3.52, 31.96], [-0.79, 2.98, 31.83], [-7.0, 4.49, 31.32], [-9.42, 2.05, 31.09], [-7.82, 1.25, 31.0], [-0.27, 0.6, 30.44], [-5.07, 0.4, 46.88], [-2.53, 1.25, 46.88], [-5.95, 1.88, 46.48], [-3.41, 4.55, 46.48], [-1.96, 3.47, 45.97], [-4.5, 2.96, 45.97], [-5.61, 4.39, 45.19], [-3.07, 2.04, 45.19], [-1.26, 1.28, 44.74], [-3.8, 0.37, 44.74], [-2.99, 2.76, 43.47], [-5.53, 3.67, 43.47], [-3.75, 4.41, 43.08], [-1.21, 2.02, 43.08], [-4.86, 1.09, 42.37], [-2.32, 0.56, 42.37], [-3.43, 2.02, 41.66], [-5.97, 4.41, 41.66], [-4.18, 3.68, 41.31], [-1.65, 2.75, 41.31], [-5.88, 0.36, 39.96], [-3.34, 1.29, 39.96], [-1.56, 2.02, 39.6], [-4.1, 4.41, 39.61], [-2.67, 3.48, 38.89], [-5.21, 2.95, 38.89], [-1.24, 4.41, 38.18], [-3.78, 2.02, 38.18], [-2.0, 1.29, 37.83], [-4.54, 0.36, 37.83], [-3.69, 2.75, 36.48], [-1.16, 3.68, 36.48], [-4.45, 4.41, 36.12], [-1.91, 2.02, 36.13], [-5.54, 1.09, 35.42], [-3.01, 0.57, 35.39], [-4.14, 2.01, 34.67], [-1.59, 4.43, 34.7], [-4.86, 3.67, 34.33], [-2.33, 2.79, 34.34], [-1.49, 0.39, 32.82], [-3.93, 1.25, 32.96], [-2.23, 2.09, 32.69], [-4.78, 4.4, 32.6], [-3.33, 3.35, 31.8], [-5.92, 2.97, 31.94], [-1.93, 4.38, 31.09], [-4.56, 1.99, 31.04], [-3.05, 0.87, 30.27], [-5.36, 0.41, 31.02]], "relaxed_positions_A": [[-5.07, 2.12, 7.4], [-6.76, 1.12, 6.88], [-6.76, 4.78, 8.7], [-5.07, 3.61, 8.72], [-5.07, 2.38, 10.42], [-6.76, 1.19, 10.4], [-6.76, 0.0, 12.1], [-5.07, 3.59, 12.1], [-5.07, 2.39, 13.79], [-6.76, 1.2, 13.79], [-6.76, 0.0, 15.48], [-5.07, 3.59, 15.48], [-5.07, 2.39, 17.17], [-6.76, 1.2, 17.17], [-6.76, 4.78, 18.86], [-5.07, 3.59, 18.86], [-5.07, 2.39, 20.55], [-6.76, 1.2, 20.55], [-6.76, 0.0, 22.24], [-5.07, 3.59, 22.24], [-5.07, 2.39, 23.93], [-6.76, 1.2, 23.93], [-6.76, 4.77, 25.6], [-5.08, 3.58, 25.61], [-5.06, 2.38, 27.27], [-6.76, 1.17, 27.34], [-6.76, 4.41, 28.71], [-4.96, 3.5, 29.02], [-1.69, 2.12, 7.4], [-3.38, 1.12, 6.88], [-3.38, 4.78, 8.7], [-1.69, 3.61, 8.72], [-1.69, 2.38, 10.42], [-3.38, 1.19, 10.4], [-3.38, 0.0, 12.1], [-1.69, 3.59, 12.1], [-1.69, 2.39, 13.79], [-3.38, 1.2, 13.79], [-3.38, 0.0, 15.48], [-1.69, 3.59, 15.48], [-1.69, 2.39, 17.17], [-3.38, 1.2, 17.17], [-3.38, 4.78, 18.86], [-1.69, 3.59, 18.86], [-1.69, 2.39, 20.55], [-3.38, 1.2, 20.55], [-3.38, 0.0, 22.24], [-1.69, 3.59, 22.24], [-1.69, 2.39, 23.93], [-3.38, 1.2, 23.93], [-3.39, 4.77, 25.62], [-1.69, 3.59, 25.59], [-1.7, 2.39, 27.24], [-3.38, 1.21, 27.29], [-3.3, 0.13, 29.03], [-1.7, 3.59, 28.86], [-8.45, 2.12, 7.4], [-0.0, 1.12, 6.88], [-0.0, 4.78, 8.7], [-8.45, 3.61, 8.72], [-8.45, 2.38, 10.42], [-10.14, 1.19, 10.4], [0.0, 0.0, 12.1], [-8.45, 3.59, 12.1], [-8.45, 2.39, 13.79], [0.0, 1.2, 13.79], [0.0, 0.0, 15.48], [-8.45, 3.59, 15.48], [-8.45, 2.39, 17.17], [0.0, 1.2, 17.17], [0.0, 4.78, 18.86], [-8.45, 3.59, 18.86], [-8.45, 2.39, 20.55], [0.0, 1.2, 20.55], [0.0, 0.0, 22.24], [-8.45, 3.59, 22.24], [-8.45, 2.39, 23.93], [0.0, 1.2, 23.93], [-10.14, 0.0, 25.64], [-8.45, 3.58, 25.62], [-8.46, 2.38, 27.29], [-0.02, 1.22, 27.35], [-0.06, 0.05, 29.07], [-8.59, 3.52, 29.04], [-10.12, 0.38, 46.93], [-7.59, 1.24, 46.93], [-0.86, 1.87, 46.52], [-8.47, 4.53, 46.52], [-7.02, 3.46, 46.01], [-9.55, 2.94, 46.01], [-0.52, 4.38, 45.23], [-8.13, 2.02, 45.24], [-6.32, 1.27, 44.79], [-8.86, 0.35, 44.79], [-8.05, 2.74, 43.51], [-0.44, 3.66, 43.51], [-8.8, 4.39, 43.12], [-6.27, 2.01, 43.12], [-9.91, 1.08, 42.41], [-7.38, 0.54, 42.42], [-8.48, 2.01, 41.7], [-0.88, 4.39, 41.7], [-9.24, 3.66, 41.35], [-6.71, 2.74, 41.35], [-0.79, 0.34, 40.0], [-8.4, 1.27, 40.0], [-6.62, 2.0, 39.65], [-9.15, 4.4, 39.65], [-7.73, 3.47, 38.93], [-0.12, 2.93, 38.94], [-6.3, 4.4, 38.22], [-8.84, 2.0, 38.22], [-7.05, 1.27, 37.87], [-9.59, 0.35, 37.87], [-8.75, 2.73, 36.52], [-6.21, 3.67, 36.52], [-9.5, 4.39, 36.17], [-6.97, 2.01, 36.17], [-0.49, 1.08, 35.43], [-8.09, 0.54, 35.48], [-9.18, 2.0, 34.74], [-6.65, 4.38, 34.77], [-9.97, 3.67, 34.39], [-7.42, 2.73, 34.4], [-6.59, 0.36, 33.15], [-9.17, 1.27, 33.06], [-7.32, 1.98, 32.68], [-9.83, 4.39, 32.73], [-8.43, 3.5, 32.01], [-0.77, 2.97, 31.88], [-6.99, 4.48, 31.39], [-9.4, 2.05, 31.1], [-7.81, 1.22, 31.03], [-0.26, 0.58, 30.49], [-5.05, 0.38, 46.93], [-2.52, 1.24, 46.93], [-5.93, 1.87, 46.52], [-3.4, 4.53, 46.52], [-1.95, 3.46, 46.01], [-4.48, 2.94, 46.01], [-5.59, 4.38, 45.23], [-3.06, 2.02, 45.24], [-1.25, 1.27, 44.79], [-3.79, 0.35, 44.79], [-2.98, 2.74, 43.51], [-5.51, 3.66, 43.51], [-3.73, 4.39, 43.12], [-1.2, 2.01, 43.12], [-4.84, 1.08, 42.41], [-2.31, 0.54, 42.42], [-3.41, 2.01, 41.7], [-5.95, 4.39, 41.7], [-4.17, 3.66, 41.35], [-1.64, 2.74, 41.35], [-5.86, 0.34, 40.0], [-3.33, 1.27, 40.0], [-1.55, 2.0, 39.65], [-4.08, 4.4, 39.65], [-2.66, 3.47, 38.93], [-5.19, 2.93, 38.94], [-1.23, 4.4, 38.22], [-3.76, 2.0, 38.22], [-1.98, 1.27, 37.87], [-4.52, 0.35, 37.87], [-3.68, 2.73, 36.52], [-1.14, 3.67, 36.52], [-4.43, 4.39, 36.17], [-1.9, 2.01, 36.17], [-5.53, 1.07, 35.47], [-3.0, 0.55, 35.44], [-4.12, 1.99, 34.71], [-1.58, 4.42, 34.73], [-4.85, 3.65, 34.37], [-2.32, 2.77, 34.38], [-1.48, 0.37, 32.87], [-3.92, 1.24, 33.01], [-2.22, 2.08, 32.72], [-4.77, 4.39, 32.64], [-3.32, 3.34, 31.85], [-5.91, 2.95, 31.99], [-1.91, 4.36, 31.13], [-4.55, 1.97, 31.07], [-3.05, 0.86, 30.32], [-5.36, 0.39, 31.07]], "largest_force_eV_per_A": 0.055}, "run_times": ["structure search with the learned potential PET-MAD and D3 (184 atoms): 423 s on 16 vCPUs (AMD EPYC).", "r²SCAN+rVV10 potentials and edges of a bulk crystal in our DFT code, 2 runs (2 to 10 atoms): 4 to 8 s each on 16 vCPUs (AMD EPYC).", "HSE06 band edges of a bulk crystal in our DFT code, 2 runs (2 to 10 atoms): 8 to 20 s each on 16 vCPUs (Intel Xeon).", "r²SCAN+rVV10 relaxation of a slab in our DFT code, 3 runs (84 to 184 atoms): 91 to 836 s each on 16 vCPUs (AMD EPYC, Intel Xeon).", "r²SCAN+rVV10 single point of a slab in our DFT code, 3 runs (84 to 184 atoms): 38 to 169 s each on 16 vCPUs (AMD EPYC, Intel Xeon)."]}